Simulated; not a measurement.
{"series": "The midpoint of the slip by 1/6[1 1 -2] on (1 1 1) in fcc Au(1−x)Sn(x)", "what_changes": "the composition", "about": "These values are gathered from the members' own records, and the series may have further members that aren't given here. A pair of members is compared in the methods that have both. The methods disagree on it if two put it in opposite orders, each by more than any stated margin, and it's otherwise too close to tell if one is within that margin. Signs are counted likewise. A percentage is null where the mean size is within the margin. Agreement between methods doesn't show that they're right.", "quantities": [{"quantity": "the fault's energy, in mJ/m²", "methods_and_checks": ["r²SCAN relaxed a member in the DFT code, with plane waves and PAW, and any other functional is a single point on that structure, scaled to its own volume but for HSE06 and TASK. The energy of slip hasn't been checked against measurements."], "members": [{"member": "x = 0", "r2SCAN": 72.0, "PBEsol": 90.1, "RPBE": 62.4}, {"member": "x = 0.083", "note": "Its 3 quasirandom cells span 0.9 mJ/m².", "r2SCAN": 43.8, "PBEsol": 56.2, "RPBE": 36.9}], "agreement": {"margin": 3.0, "all methods": {"on_each_member's_sign": {"agree": 2, "disagree": 0}, "on_each_pair's_order": {"agree": 1, "disagree": 0}}, "PBEsol against r2SCAN": {"on_each_member's_sign": {"agree": 2, "disagree": 0}, "on_each_pair's_order": {"agree": 1, "disagree": 0}, "mean_difference": 15.2, "mean_absolute_difference_as_percent_of_the_mean_size": 26.3, "mean_absolute_difference_in_changes_between_members_as_percent_of_their_mean_size": 20.2}, "RPBE against r2SCAN": {"on_each_member's_sign": {"agree": 2, "disagree": 0}, "on_each_pair's_order": {"agree": 1, "disagree": 0}, "mean_difference": -8.25, "mean_absolute_difference_as_percent_of_the_mean_size": 14.2, "mean_absolute_difference_in_changes_between_members_as_percent_of_their_mean_size": 9.6}}}]}